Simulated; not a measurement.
{"series": "On bare MgO(100), one Mg atom takes 2 Cl and then one CO after another", "what_changes": "their number", "about": "These values are gathered from the members' own records, and the series may have further members that aren't given here. A pair of members is compared in the methods that have both. The methods disagree on it if two put it in opposite orders, each by more than any stated margin, and it's otherwise too close to tell if one is within that margin. Signs are counted likewise. A percentage is null where the mean size is within the margin. Agreement between methods doesn't show that they're right.", "quantities": [{"quantity": "the energy of the whole removal from this site, in eV", "methods_and_checks": ["A model of a step in thermal atomic layer etching. Materials and reagents are varied systematically, so this pair needn't be a known or workable etch. Each value is the energy of its equation's right side less the left, so a large positive one is a very unfavourable step. What isn't in square brackets is a gas. Each gas is the one written molecule, though some would condense or form dimers, as those of Al and Ga do strongly. Plane-wave PAW DFT, with no zero-point terms. Learned potentials proposed the structures, r²SCAN+rVV10 converged them, and any other method is a single point on those. RPBE has no dispersion term, so can put a state that dispersion binds, as it does a large adsorbed molecule, far too high. This sort of step hasn't been checked against measurements on surfaces. With two or more ligands on the atom, one search alone can miss a far lower form. "], "members": [{"member": "1", "note": "[surface] + 2 HCl + CO → [vacancy, 2 H] + MgCl₂(CO).", "r²SCAN+rVV10": 0.58, "HSE06-D3(BJ)": 0.83, "rev-vdW-DF2": 0.62, "RPBE": 0.48, "ωB97M-V": 0.68}, {"member": "2", "note": "[surface] + 2 HCl + 2 CO → [vacancy, 2 H] + MgCl₂(CO)₂.", "r²SCAN+rVV10": 0.12, "HSE06-D3(BJ)": 0.41, "rev-vdW-DF2": 0.22, "RPBE": 0.22, "ωB97M-V": 0.31}], "agreement": {"margin": 0.03, "all methods but RPBE": {"on_each_member's_sign": {"agree": 2, "disagree": 0}, "on_each_pair's_order": {"agree": 1, "disagree": 0}}, "all methods": {"on_each_member's_sign": {"agree": 2, "disagree": 0}, "on_each_pair's_order": {"agree": 1, "disagree": 0}}, "HSE06-D3(BJ) against r²SCAN+rVV10": {"on_each_member's_sign": {"agree": 2, "disagree": 0}, "on_each_pair's_order": {"agree": 1, "disagree": 0}, "mean_difference": 0.27, "mean_absolute_difference_as_percent_of_the_mean_size": 77.1, "mean_absolute_difference_in_changes_between_members_as_percent_of_their_mean_size": 8.7}, "rev-vdW-DF2 against r²SCAN+rVV10": {"on_each_member's_sign": {"agree": 2, "disagree": 0}, "on_each_pair's_order": {"agree": 1, "disagree": 0}, "mean_difference": 0.07, "mean_absolute_difference_as_percent_of_the_mean_size": 20.0, "mean_absolute_difference_in_changes_between_members_as_percent_of_their_mean_size": 13.0}, "ωB97M-V against r²SCAN+rVV10": {"on_each_member's_sign": {"agree": 2, "disagree": 0}, "on_each_pair's_order": {"agree": 1, "disagree": 0}, "mean_difference": 0.145, "mean_absolute_difference_as_percent_of_the_mean_size": 41.4, "mean_absolute_difference_in_changes_between_members_as_percent_of_their_mean_size": 19.6}, "RPBE against r²SCAN+rVV10": {"on_each_member's_sign": {"agree": 2, "disagree": 0}, "on_each_pair's_order": {"agree": 1, "disagree": 0}, "mean_difference": 0.0, "mean_absolute_difference_as_percent_of_the_mean_size": 28.6, "mean_absolute_difference_in_changes_between_members_as_percent_of_their_mean_size": 43.5}}}, {"quantity": "the energy of the whole removal from the bulk crystal, in eV", "methods_and_checks": ["A model of a step in thermal atomic layer etching. Materials and reagents are varied systematically, so this pair needn't be a known or workable etch. Each value is the energy of its equation's right side less the left, so a large positive one is a very unfavourable step. What isn't in square brackets is a gas. Each gas is the one written molecule, though some would condense or form dimers, as those of Al and Ga do strongly. Plane-wave PAW DFT, with no zero-point terms. Learned potentials proposed the structures, r²SCAN+rVV10 converged them, and any other method is a single point on those. RPBE has no dispersion term, so can put a state that dispersion binds, as it does a large adsorbed molecule, far too high. This sort of step hasn't been checked against measurements on surfaces. With two or more ligands on the atom, one search alone can miss a far lower form. "], "members": [{"member": "1", "note": "[Mg's share of the crystal] + 2 HCl + CO → MgCl₂(CO) + H₂O.", "r²SCAN+rVV10": 1.03, "HSE06-D3(BJ)": 1.19, "rev-vdW-DF2": 0.88, "RPBE": 0.27, "ωB97M-V": 1.07}, {"member": "2", "note": "[Mg's share of the crystal] + 2 HCl + 2 CO → MgCl₂(CO)₂ + H₂O.", "r²SCAN+rVV10": 0.57, "HSE06-D3(BJ)": 0.77, "rev-vdW-DF2": 0.48, "RPBE": 0.0, "ωB97M-V": 0.7}], "agreement": {"margin": 0.03, "all methods but RPBE": {"on_each_member's_sign": {"agree": 2, "disagree": 0}, "on_each_pair's_order": {"agree": 1, "disagree": 0}}, "all methods": {"on_each_member's_sign": {"agree": 1, "disagree": 0, "too_close_to_tell": 1}, "on_each_pair's_order": {"agree": 1, "disagree": 0}}, "HSE06-D3(BJ) against r²SCAN+rVV10": {"on_each_member's_sign": {"agree": 2, "disagree": 0}, "on_each_pair's_order": {"agree": 1, "disagree": 0}, "mean_difference": 0.18, "mean_absolute_difference_as_percent_of_the_mean_size": 22.5, "mean_absolute_difference_in_changes_between_members_as_percent_of_their_mean_size": 8.7}, "rev-vdW-DF2 against r²SCAN+rVV10": {"on_each_member's_sign": {"agree": 2, "disagree": 0}, "on_each_pair's_order": {"agree": 1, "disagree": 0}, "mean_difference": -0.12, "mean_absolute_difference_as_percent_of_the_mean_size": 15.0, "mean_absolute_difference_in_changes_between_members_as_percent_of_their_mean_size": 13.0}, "ωB97M-V against r²SCAN+rVV10": {"on_each_member's_sign": {"agree": 2, "disagree": 0}, "on_each_pair's_order": {"agree": 1, "disagree": 0}, "mean_difference": 0.085, "mean_absolute_difference_as_percent_of_the_mean_size": 10.6, "mean_absolute_difference_in_changes_between_members_as_percent_of_their_mean_size": 19.6}, "RPBE against r²SCAN+rVV10": {"on_each_member's_sign": {"agree": 1, "disagree": 0, "too_close_to_tell": 1}, "on_each_pair's_order": {"agree": 1, "disagree": 0}, "mean_difference": -0.665, "mean_absolute_difference_as_percent_of_the_mean_size": 83.1, "mean_absolute_difference_in_changes_between_members_as_percent_of_their_mean_size": 41.3}}}]}